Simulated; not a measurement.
{"title": "Cl dissolved in Ni, between its sites and at its vacancies", "series": ["Cl in elemental metals, at vacancies", "Cl in elemental metals, between the sites", "Light impurities in Ni, at vacancies", "Light impurities in Ni, between the sites"], "method": "Plane-wave PAW DFT in VASP 6.6.1, in a neutral periodic cell of the ideal crystal, of fixed size, with no spin–orbit coupling. The crystal is treated as wholly ferromagnetic, even above its Curie point, and RPBE leads since r²SCAN overstates such metals' magnetism. No other magnetic order was tried. The learned potentials PET-OMat-S 1.0 and PET-MAD-S 1.6 proposed structures and shaped the optimiser's steps, and give none of the values. RPBE relaxed them with quicker settings: a coarse 2×2×2 k-mesh, a smearing of 0.2 eV, a cutoff of 400 eV, and softer PAW datasets, some with fewer semicore shells. Those also gave the guest's force constants, by central differences with the host held still. Its final energies are single points at 500 eV, with the recommended or harder datasets, on a 6×6×6 mesh in the coarse mesh's density (Harris's energy), extrapolated from a smearing of 0.1 eV to none. For those each structure was given any symmetry that it had within 0.1 Å, and stretched to those datasets' lattice, which was relaxed at 800 eV. r²SCAN and PBEsol gave single points at those structures on the coarse mesh, stretched to each one's own lattice, and take RPBE's correction for the mesh and its force constants. Each relaxed its own gases and elements.", "search": "Each potential relaxed the guest from starts all over the crystal and within 2.8 Å of each vacancy, and shook the lowest forms. RPBE screened the unlike low ones by single points, and relaxed the likeliest. A lower form can be missed, and the guest meets no other defect or guest. Twenty random cases were searched again, harder and from another seed but with the same potentials. They gave no lower interstitial, and one trap that was 0.04 eV lower. ", "definitions": "A solution energy is that of putting one guest atom in the crystal, in the lowest form found, and is positive where that costs energy. It's static unless it has the zero-point energies, of the guest and the gas alone. At a vacancy the guest may take the empty site or lie beside it, and the removed atom joins the host. A binding energy is that gained when an interstitial guest meets a vacancy that is already there. A solubility is the guests per host atom in equilibrium with 1 bar of each named gas, for an ideal gas and guests that don't meet. Above about −2 it only says how far the guest's activity must fall for the solution to be dilute, and any compound that the guest forms with the host would cap it. Values at a temperature count the guest's own harmonic vibrations and its equivalent places, but not the host's vibrations, expansion, melting or changes of phase, which can be worth a decade or two. A relaxation volume is the defect's swelling of the crystal at a fixed shape: the rise in the cell's pressure times its volume, over the bulk modulus for an even scaling of the perfect crystal. A free crystal's can differ much where the crystal is anisotropic or its atoms shift under pressure, and a small one even in sign. The strain energy is roughly what the even swelling would release, and hasn't been taken off.", "known_errors": "We found no sound measurement for this sort of guest and host, so these values are unchecked. In tests, a still finer mesh moved solution and binding energies by up to 0.07 eV (6%) in eight cases, harder datasets at 600 eV by up to 0.04 eV (1%) in six, and a self-consistent density moved five solution energies by up to 0.03 eV (1%). Seventeen metals' vacancies were within 3% of a second program's. The fine mesh's own correction can be 0.6 eV (20 to 60%), so the other methods, which borrow it, aren't wholly independent. The cell's size wasn't tested. Relaxation volumes come from the coarse mesh, and were up to 12% off for five interstitials, and probably about 20% for copper's vacancy, though one doubtful test gave 50%.", "host": {"name": "Ni", "structure": "face-centred cubic", "space_group": "Fm-3m (225)", "RPBE lattice constants, Å": [3.554, 3.554, 3.554], "RPBE bulk modulus, under a uniform stretch with no relaxation, GPa": 175, "supercell": "108 sites, about 10 Å or more from their images", "moment, μB per atom": {"RPBE": 0.66, "r²SCAN": 0.73, "PBEsol": 0.61}}, "forms": {"as an interstitial": {"solution energy, eV": {"from Cl₂ gas": {"static": {"RPBE": 4.69, "r²SCAN": 5.06, "PBEsol": 4.34}, "with zero-point energies": {"RPBE": 4.74, "r²SCAN": 5.1, "PBEsol": 4.38}}, "from HCl, leaving H₂": {"static": {"RPBE": 5.6, "r²SCAN": 6.03, "PBEsol": 5.27}, "with zero-point energies": {"RPBE": 5.62, "r²SCAN": 6.05, "PBEsol": 5.29}}}, "agreement": "RPBE, r²SCAN and PBEsol put the static solution energy from Cl₂ gas from 4.34 to 5.06 eV, a spread of 15% of RPBE's value.", "log₁₀ of the solubility in this form": {"under Cl₂": {"100 °C": {"RPBE": -68.8, "r²SCAN": -73.8, "PBEsol": -64.0}, "400 °C": {"RPBE": -40.3, "r²SCAN": -43.1, "PBEsol": -37.7}, "800 °C": {"RPBE": -27.1, "r²SCAN": -28.8, "PBEsol": -25.4}}, "under HCl and H₂": {"100 °C": {"RPBE": -81.2, "r²SCAN": -87.1, "PBEsol": -76.8}, "400 °C": {"RPBE": -47.4, "r²SCAN": -50.7, "PBEsol": -45.0}, "800 °C": {"RPBE": -31.7, "r²SCAN": -33.7, "PBEsol": -30.1}}}, "RPBE's lowest form": {"form": "The guest lies 1.78 Å from the nearest site, which is one of Ni.", "guest's nearest atoms' distances, Å": {"Ni": [2.07, 2.07, 2.07, 2.07, 2.07, 2.07]}, "guest's Bader charge, e": -0.64, "guest's Bader volume, Å³": 11.9, "guest's moment, μB": 0.06, "change in the cell's moment, μB": -2.4, "quanta of the guest's vibrations, meV": [44, 44, 44], "relaxation volume, Å³": 21.3, "strain energy of the fixed cell, eV": 0.2, "atoms around the guest (x y z from it, Å)": "Ni 0.00 0.00 -2.07; Ni 0.00 0.00 2.07; Ni -2.07 0.00 0.00; Ni 2.07 0.00 0.00; Ni 0.00 -2.07 0.00; Ni 0.00 2.07 0.00; Ni -1.81 -1.81 -1.81; Ni -1.81 1.81 -1.81; Ni 1.81 -1.81 -1.81; Ni 1.81 1.81 -1.81; Ni -1.81 -1.81 1.81; Ni -1.81 1.81 1.81; Ni 1.81 -1.81 1.81; Ni 1.81 1.81 1.81"}}, "at a vacancy": {"lone vacancy's formation energy, eV": {"RPBE": 1.36, "r²SCAN": 1.52, "PBEsol": 1.6}, "solution energy, with the making of the vacancy, eV": {"from Cl₂ gas": {"static": {"RPBE": 2.53, "r²SCAN": 2.39, "PBEsol": 2.06}, "with zero-point energies": {"RPBE": 2.53, "r²SCAN": 2.4, "PBEsol": 2.07}}, "from HCl, leaving H₂": {"static": {"RPBE": 3.44, "r²SCAN": 3.37, "PBEsol": 3.0}, "with zero-point energies": {"RPBE": 3.41, "r²SCAN": 3.34, "PBEsol": 2.97}}}, "binding energy, eV": {"static": {"RPBE": 3.51, "r²SCAN": 4.18, "PBEsol": 3.87}, "with zero-point energies": {"RPBE": 3.56, "r²SCAN": 4.23, "PBEsol": 3.91}}, "agreement": "RPBE, r²SCAN and PBEsol put the static binding energy from 3.51 to 4.18 eV, a spread of 19% of RPBE's value.", "log₁₀ of the vacancies per host atom that would trap half of the guests": {"100 °C": {"RPBE": -49.8, "r²SCAN": -58.9, "PBEsol": -54.6}, "400 °C": {"RPBE": -28.6, "r²SCAN": -33.6, "PBEsol": -31.3}, "800 °C": {"RPBE": -18.8, "r²SCAN": -21.9, "PBEsol": -20.5}}, "log₁₀ of the solubility in this form, with vacancies in equilibrium": {"under Cl₂": {"100 °C": {"RPBE": -37.3, "r²SCAN": -35.4, "PBEsol": -31.0}, "400 °C": {"RPBE": -21.9, "r²SCAN": -20.8, "PBEsol": -18.4}, "800 °C": {"RPBE": -14.7, "r²SCAN": -14.0, "PBEsol": -12.5}}, "under HCl and H₂": {"100 °C": {"RPBE": -49.7, "r²SCAN": -48.7, "PBEsol": -43.8}, "400 °C": {"RPBE": -29.0, "r²SCAN": -28.4, "PBEsol": -25.7}, "800 °C": {"RPBE": -19.3, "r²SCAN": -18.9, "PBEsol": -17.2}}}, "in RPBE": {"form": "The guest is on a site of Ni, 0.38 Å from its centre.", "guest's nearest atoms' distances, Å": {"Ni": [2.34, 2.34, 2.34, 2.34, 2.61, 2.61, 2.61, 2.61, 2.85, 2.85, 2.85, 2.85]}, "guest's Bader charge, e": -0.53, "guest's Bader volume, Å³": 14.3, "guest's moment, μB": 0.07, "change in the cell's moment, μB": -1.0, "quanta of the guest's vibrations, meV": [12, 12, 17], "relaxation volume, Å³": 6.5, "strain energy of the fixed cell, eV": 0.02, "atoms around the guest (x y z from it, Å)": "Ni -1.45 -1.84 0.00; Ni -1.45 1.84 0.00; Ni -1.45 0.00 -1.84; Ni -1.45 0.00 1.84; Ni 0.40 -1.82 -1.82; Ni 0.40 1.82 -1.82; Ni 0.40 -1.82 1.82; Ni 0.40 1.82 1.82; Ni 2.20 -1.81 0.00; Ni 2.20 1.81 0.00; Ni 2.20 0.00 -1.81; Ni 2.20 0.00 1.81; Ni -3.22 0.00 0.00"}}}, "run_times": ["a perfect crystal, relaxed in r²SCAN in VASP, 2 runs (1 atoms): 64 to 125 s each on 32 vCPUs (AMD EPYC).", "a perfect crystal, relaxed in PBEsol in VASP, 2 runs (1 atoms): 43 to 77 s each on 32 vCPUs (AMD EPYC, Intel Xeon).", "a perfect crystal, relaxed in RPBE in VASP, 3 runs (1 atoms): 54 to 93 s each on 32 vCPUs (AMD EPYC).", "a reference gas, relaxed in r²SCAN in VASP, with its vibrations, 3 runs (2 atoms): 197 to 272 s each on 16 vCPUs (AMD EPYC).", "a reference gas, relaxed in PBEsol in VASP, with its vibrations, 3 runs (2 atoms): 118 to 195 s each on 16 vCPUs (AMD EPYC).", "a reference gas, relaxed in RPBE in VASP, with its vibrations, 3 runs (2 atoms): 90 to 118 s each on 16 vCPUs (AMD EPYC).", "single points in RPBE in VASP, with Bader charges by critic2, and RPBE's levels on the fine mesh, 5 runs (107 to 109 atoms): 2,336 to 5,481 s each on 32 vCPUs (AMD EPYC, Intel Xeon).", "a r²SCAN single point in VASP, on the coarse mesh, 5 runs (107 to 109 atoms): 4,050 to 6,547 s each on 16 vCPUs (AMD EPYC, Intel Xeon).", "a PBEsol single point in VASP, on the coarse mesh, 5 runs (107 to 109 atoms): 1,786 to 3,051 s each on 16 vCPUs (AMD EPYC, Intel Xeon).", "a search for forms and paths with the learned potential PET-OMat-S 1.0, which only proposes structures (109 atoms): 504 s on 8 vCPUs (AMD EPYC).", "a search for forms and paths with the learned potential PET-MAD-S 1.6, which only proposes structures (109 atoms): 893 s on 8 vCPUs (AMD EPYC).", "the choice of the next runs, with any further paths from the learned potential PET-OMat-S 1.0, 3 runs: 2 to 3 s each on 4 vCPUs (AMD EPYC).", "a RPBE single point in VASP, to screen a proposed structure, 5 runs (108 to 109 atoms): 1,365 to 3,406 s each on 16 vCPUs (AMD EPYC, Intel Xeon).", "a RPBE relaxation in VASP, with the guest's force constants, 3 runs (108 to 109 atoms): 2,507 to 5,794 s each on 32 vCPUs (AMD EPYC, Intel Xeon).", "a RPBE search for a saddle in VASP, with the guest's force constants and a descent to its ends (109 atoms): 7,316 s on 32 vCPUs (AMD EPYC).", "a search for single sites' forms with the learned potential PET-MAD-S 1.6, which only proposes structures (107 atoms): 148 s on 4 vCPUs (AMD EPYC).", "a search for single sites' forms with the learned potential PET-OMat-S 1.0, which only proposes structures (107 atoms): 85 s on 4 vCPUs (AMD EPYC).", "a RPBE relaxation in VASP (107 atoms): 1,691 s on 32 vCPUs (AMD EPYC).", "a search for the guest's forms at a vacancy with the learned potential PET-OMat-S 1.0, which only proposes structures (108 atoms): 154 s on 8 vCPUs (AMD EPYC).", "a search for the guest's forms at a vacancy with the learned potential PET-MAD-S 1.6, which only proposes structures (108 atoms): 441 s on 8 vCPUs (AMD EPYC)."]}